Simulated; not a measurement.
{"material": "P4/mbm Nb₃Si₂(110) on I4mm Pb₂ZrTiO₆(100) [perovskite (110)]", "family": "metals on semiconductors and insulators", "design": {"substrate": "Pb2ZrTiO6", "film": "Nb3Si2", "fit": 1}, "method": "One abrupt interface between two stoichiometric slabs in vacuum, at 0 K, with the film strained to the substrate. Indices are on the axes of each space group's standard setting. Each crystal was relaxed beforehand in r²SCAN+rVV10 in VASP. The learned potential PET-MAD ranked its faces and endings, and with D3 chose the arrangement, and but for magnetic metals and some other magnets set the film's thinning and inner displacements and each slab's far face, which DFT holds as they are. r²SCAN+rVV10 in our DFT code (PAW, 480 eV, dipole correction) relaxed up to 6 Å on each side of the interface, and the same atoms of each slab alone, for up to three pairs of endings. The values are those of the pair with the highest work of separation less the cost of its two cuts, which is the potential's less what the bare slabs gain in DFT. Band edges are those of the unstrained bulk crystals in HSE06, plus any spin–orbit shift, lined up by the atoms' potentials in each slab's middle, and followed to the interface along any field there. The spin–orbit shifts of Pb₂ZrTiO₆ are HSE06's own, on that build. They're how far the whole zone's edges move, against the mean potential, when the coupling is turned on.", "check_against_measurements": {"summary": "The barriers were compared with published measurements on 249 pairs, whatever face was measured and with a pair's two barriers related by its measured gap, and were 0.45 eV off for electrons and 0.53 for holes (root mean square), with the largest misses on wide gaps. Their differences between two substrates under one metal beat predicting none, though for electrons only narrowly without the gaps of over 5 eV, but those between two metals on one substrate didn't: they were 0.44 eV off against 0.38, though 70% of those measured at 0.2 eV or more had the right sign. The works were compared with those of 62 pairs, mostly from liquid drops on ceramics or glass and then raised by 28% (the median by which the solid metals' calculated surface energies exceed their liquids' measured surface tensions), and were 0.76 J/m² too high on average, most of all on nitrides, SiC and diamond, and their differences were worse than predicting none (1.04 against 0.54 J/m²). The dipole is unchecked. Where two metals' barriers were calculated to differ by 0.65 eV or more, the measured difference was typically a third of that, so a ranking of metals is the calculation's, and may not hold in real contacts. The 25 electron barriers that were calculated at 0.6 eV or less, with 1.5 eV or more for holes, were 0.5 eV too low on average. About a fifth of the library was added after this comparison: most of its magnets, ordered alloys and semimetals, every crystal of over 24 atoms, and those with Pr, Nd or a noble gas. Eleven electron barriers with those metals, seven of them Cr's, were then 0.77 eV off, or 0.43 without Cr on BN, which was 2.2 eV too low. Three more were stopped unfinished.", "properties": {"electron barrier": {"bar": "missed, with an error in a change of substrate of 0.63 eV, against a bar of 0.40 and 1.31 for predicting no change", "least_change_taken_as_resolved": "0.65 eV"}, "hole barrier": {"bar": "missed, with an error in a change of substrate of 0.80 eV, against a bar of 0.40 and 1.71 for predicting no change", "least_change_taken_as_resolved": "0.8 eV"}}, "failed": {"a barrier's change between two metals on one substrate": "an error of 0.44 eV, against a bar of 0.40 and 0.38 for predicting no change", "work of separation": "an error in a change of 1.04 J/m², against a bar of 0.45 and 0.54 for predicting no change"}}, "known_limit": "Against measurements of liquid metals on crystals with a gap, this method's works of separation did worse than predicting no change. They are those of ideal, clean faces, and can be many times the measured ones, above all on diamond, SiC and nitrides. Our DFT code often warns that a k-mesh, which is shifted off Γ, lacks the crystal's symmetry. For 107 bulk crystals with that warning, the HSE06 gaps were within 0.1 eV of VASP's. Its effect on the slabs is untested.", "warnings": ["Pb₂ZrTiO₆ is a small ordered cell, which stands for a crystal whose mixed atoms are usually disordered. Its gap and band edges may differ from a random one's by a few tenths of an eV.", "Nothing tests how far the two crystals would react in time, or whether this interface could be grown. Other faces, endings or oxygen contents can give very different values."], "caution": "Some of these results are doubtful; see the notes after them.", "substrate": {"formula": "Pb2ZrTiO6", "space_group": "I4mm", "lattice_lengths_A": [5.683, 5.683, 8.287], "face": "(100)", "cells_in_the_ending": 1, "outer_planes_before_relaxing": "O₂, Pb₂ZrTiO₂ at 1.5 Å, O₄ at 2.9 Å (the cut goes through a plane of O₄, and leaves it partly filled, with O₂)", "on_the_relaxed_bare_face": "each element's outermost atom lies at a depth of 0.0 Å for O, 0.8 Å for Pb, 1.3 Å for Ti and 1.4 Å for Zr", "hse06_gap_eV": 3.11, "r2scan_rvv10_gap_without_spin_orbit_coupling_eV": 2.58, "spin_orbit_coupling_included": true, "bare_ionisation_energy_eV": null, "bare_electron_affinity_eV": null}, "film": {"formula": "Nb3Si2", "space_group": "P4/mbm", "lattice_lengths_A": [6.72, 6.72, 3.497], "face": "(110)", "cells_in_the_ending": 1, "outer_planes_before_relaxing": "Si, Nb at 0.4 Å, Nb₂ at 1.2 Å, Nb at 1.9 Å", "on_the_relaxed_bare_face": "each element's outermost atom lies at a depth of 0.0 Å for Si and 0.6 Å for Nb", "note": "The lattice lengths are the unstrained crystal's, and the bare levels the strained film's.", "bare_work_function_eV": 4.66}, "fit": "3 cells of Nb₃Si₂(110) on 2 of Pb₂ZrTiO₆(100), with [001] along [011], in 94.2 Å² and 230 atoms; the film is strained by −0.8% and −4.8% in the plane and +2.4% along its normal", "values": {"electron_barrier_eV": 0.23, "hole_barrier_eV": 2.88, "work_of_separation_J_per_m2": 2.89, "shortest_distance_across_A": 1.71, "interface_dipole_eV": null}, "standard_errors": {}, "definitions": {"electron_barrier_eV": "The substrate's conduction edge less the Fermi level.", "hole_barrier_eV": "The Fermi level less the substrate's valence edge.", "work_of_separation_J_per_m2": "The energy to part the interface into two relaxed slabs, with the film still strained.", "shortest_distance_across_A": "The shortest distance between an atom of the substrate and one of the film.", "interface_dipole_eV": "How far joining raises the film's levels against the substrate's, from where a common vacuum level puts them."}, "search": ["the learned potential PET-MAD, with D3's dispersion, relaxed 64 placings of 3 pairs of endings, and has a work of separation of 3.04 J/m² for this one", "Pb₂ZrTiO₆ ends, before relaxing and in one cell of its face, in O₂, Pb₂ZrTiO₂ at 1.5 Å, O₄ at 2.9 Å (the cut goes through a plane of O₄, and leaves it partly filled, with O₂)", "Nb₃Si₂ ends, before relaxing and in one cell of its face, in Si, Nb at 0.4 Å, Nb₂ at 1.2 Å, Nb at 1.9 Å", "Pb₂ZrTiO₆'s indices are on its ordered cell's axes, and its (100) is the (110) face of its parent perovskite"], "other_endings": null, "bonding": "shortest distance across 1.71 Å (Si–O, the film's atom first); contacts within 1.17 times their covalent radii and 0.7 Å of both atoms' shortest: Si–O 1.1 per nm² at 1.71 Å, Nb–O 13.8 per nm² at 2.04–2.30 Å, Si–Pb 3.2 per nm² at 2.67–3.00 Å, Si–Ti 1.1 per nm² at 2.74 Å, Si–Zr 1.1 per nm² at 3.01 Å", "structure": {"cell_A": [[5.683, 8.287, 0.0], [-5.683, 8.287, 0.0], [0.0, 0.0, 48.0]], "symbols": "O O Pb Pb Zr Ti O O O O O O Pb Pb Zr Ti O O O O O O Pb Pb Zr Ti O O O O O O Pb Pb Zr Ti O O O O O O Pb Pb Zr Ti O O O O O O Pb Pb Zr Ti O O O O O O Pb Pb Zr Ti O O O O O O Pb Pb Zr Ti O O O O O O Pb Pb Zr Ti O O O O O O Pb Pb Zr Ti O O O O O O Pb Pb Zr Ti O O O O O O Pb Pb Zr Ti O O O O O O Pb Pb Zr Ti O O O O O O Pb Pb Zr Ti O O O O Nb Nb Si Si Si Nb Nb Nb Nb Si Nb Nb Si Si Si Nb Nb Nb Nb Si Nb Nb Si Si Si Nb Nb Nb Nb Si Nb Nb Si Si Si Nb Nb Nb Nb Si Nb Nb Si Si Si Nb Nb Nb Nb Si Nb Nb Si Si Si Nb Nb Nb Nb Si Nb Nb Si Si Si Nb Nb Nb Nb Si Nb Nb Si Si Si Nb Nb Nb Nb Si Nb Nb Si Si Si Nb Nb Nb Nb Si", "substrate_atoms": 140, "positions_from_the_learned_potential_A": [[1.81, 6.65, 7.26], [-1.33, 10.69, 7.22], [-2.9, 8.49, 8.21], [-2.56, 12.51, 7.94], [0.25, 14.78, 8.39], [-0.09, 10.62, 8.48], [-0.2, 4.53, 8.35], [0.29, 8.75, 8.45], [-1.11, 10.74, 9.97], [1.73, 2.71, 9.33], [1.28, 6.54, 10.03], [4.04, 6.8, 9.59], [-0.1, 12.59, 11.28], [0.16, 8.4, 11.23], [-2.87, 10.69, 11.08], [2.92, 6.5, 11.08], [-3.03, 8.72, 11.05], [3.03, 4.66, 11.16], [1.46, 6.78, 12.53], [4.22, 6.78, 12.53], [-1.38, 10.92, 12.61], [1.38, 2.64, 12.61], [-2.84, 8.36, 13.99], [2.84, 4.21, 13.99], [-0.0, 14.78, 13.99], [-0.0, 10.65, 13.99], [0.0, 4.54, 13.99], [-0.0, 8.82, 13.99], [-1.38, 10.92, 15.37], [1.38, 2.64, 15.37], [1.46, 6.78, 15.46], [4.22, 6.78, 15.46], [-0.0, 12.5, 16.83], [-0.0, 8.36, 16.83], [-2.84, 10.63, 16.83], [2.84, 6.51, 16.83], [-2.84, 8.68, 16.83], [2.84, 4.67, 16.83], [1.46, 6.78, 18.21], [4.22, 6.78, 18.21], [-1.38, 10.92, 18.3], [1.38, 2.64, 18.3], [-2.84, 8.36, 19.68], [2.84, 4.21, 19.68], [-0.0, 14.78, 19.68], [-0.0, 10.65, 19.68], [0.0, 4.54, 19.68], [-0.0, 8.82, 19.68], [-1.38, 10.92, 21.06], [1.38, 2.64, 21.06], [1.48, 6.77, 21.11], [4.23, 6.75, 21.13], [-0.13, 12.57, 22.28], [-0.01, 8.35, 22.55], [-2.88, 10.74, 22.59], [2.72, 6.46, 22.57], [-2.88, 8.7, 22.74], [2.84, 4.64, 22.41], [1.34, 6.67, 23.83], [4.23, 6.67, 23.82], [-1.27, 10.94, 23.89], [1.57, 2.62, 24.19], [-2.98, 8.35, 25.0], [2.79, 4.92, 26.21], [-0.13, 14.7, 25.25], [0.06, 2.21, 25.14], [-0.12, 4.41, 25.6], [0.14, 8.86, 25.05], [-4.09, 10.0, 27.22], [-0.06, 15.44, 27.22], [-3.87, 6.65, 7.26], [-1.33, 2.4, 7.22], [2.78, 8.49, 8.21], [-2.56, 4.22, 7.94], [0.25, 6.49, 8.39], [-0.09, 2.33, 8.48], [-0.2, 12.82, 8.35], [0.29, 0.46, 8.45], [-1.11, 2.46, 9.97], [1.73, 11.0, 9.33], [-4.41, 6.54, 10.03], [-1.64, 6.8, 9.59], [-0.1, 4.3, 11.28], [-5.52, 8.4, 11.23], [2.81, 10.69, 11.08], [-2.76, 6.5, 11.08], [2.65, 8.72, 11.05], [-2.65, 4.66, 11.16], [-4.22, 6.78, 12.53], [-1.46, 6.78, 12.53], [-1.38, 2.64, 12.61], [1.38, 10.92, 12.61], [2.84, 8.36, 13.99], [-2.84, 4.21, 13.99], [-0.0, 6.49, 13.99], [-0.0, 2.36, 13.99], [0.0, 12.82, 13.99], [-0.0, 0.53, 13.99], [-1.38, 2.64, 15.37], [1.38, 10.92, 15.37], [-4.22, 6.78, 15.46], [-1.46, 6.78, 15.46], [-0.0, 4.21, 16.83], [-0.0, 0.07, 16.83], [2.84, 10.63, 16.83], [-2.84, 6.51, 16.83], [2.84, 8.68, 16.83], [-2.84, 4.67, 16.83], [-4.22, 6.78, 18.21], [-1.46, 6.78, 18.21], [-1.38, 2.64, 18.3], [1.38, 10.92, 18.3], [2.84, 8.36, 19.68], [-2.84, 4.21, 19.68], [-0.0, 6.49, 19.68], [-0.0, 2.36, 19.68], [0.0, 12.82, 19.68], [-0.0, 0.53, 19.68], [-1.38, 2.64, 21.06], [1.38, 10.92, 21.06], [-4.18, 6.72, 21.17], [-1.43, 6.78, 21.22], [-0.07, 4.31, 22.43], [5.43, 8.41, 22.4], [2.83, 10.71, 22.52], [-2.84, 6.43, 22.52], [2.88, 8.72, 22.51], [-2.69, 4.65, 22.43], [-4.21, 6.51, 24.01], [-1.45, 6.75, 24.08], [-1.14, 2.54, 23.79], [1.48, 11.04, 24.04], [2.93, 8.89, 25.29], [-2.68, 4.57, 25.79], [0.09, 6.81, 25.56], [0.06, 10.72, 25.13], [-0.08, 12.66, 25.8], [0.11, 0.38, 25.02], [0.85, 10.56, 27.11], [-0.94, 7.79, 27.18], [0.76, 10.68, 40.37], [-1.94, 12.63, 40.37], [3.22, 10.99, 40.78], [-0.61, 1.28, 40.78], [0.36, 13.04, 39.48], [3.2, 8.9, 38.99], [4.14, 6.14, 38.24], [2.25, 11.66, 38.24], [-0.59, 11.66, 37.45], [4.14, 10.28, 37.03], [4.5, 7.96, 35.82], [1.89, 9.84, 35.82], [-0.59, 13.73, 35.82], [1.3, 12.35, 35.82], [4.14, 10.28, 34.59], [-0.59, 11.66, 34.13], [2.25, 11.66, 33.39], [4.14, 6.14, 33.38], [3.18, 8.9, 32.64], [0.36, 13.04, 32.2], [0.7, 10.71, 30.99], [-1.9, 12.6, 31.0], [3.18, 10.98, 30.99], [-0.59, 1.27, 30.97], [0.34, 13.01, 29.8], [3.21, 8.91, 29.33], [4.24, 6.24, 28.59], [2.17, 11.58, 28.55], [-0.65, 11.86, 27.82], [4.18, 10.45, 27.37], [-1.14, 7.92, 40.37], [-3.83, 9.87, 40.37], [1.32, 8.23, 40.78], [3.17, 6.81, 40.78], [-1.54, 10.28, 39.48], [1.3, 6.14, 38.99], [2.25, 3.38, 38.24], [0.36, 8.89, 38.24], [-2.49, 8.9, 37.45], [2.25, 7.52, 37.03], [2.6, 5.19, 35.82], [0.0, 7.08, 35.82], [-2.49, 10.97, 35.82], [-0.59, 9.59, 35.82], [2.25, 7.52, 34.59], [-2.49, 8.9, 34.13], [0.36, 8.9, 33.39], [2.25, 3.37, 33.38], [1.3, 6.14, 32.65], [-1.54, 10.29, 32.19], [-1.18, 7.99, 31.01], [-3.79, 9.84, 31.01], [1.29, 8.21, 30.92], [3.19, 6.81, 30.97], [-1.52, 10.32, 29.72], [1.32, 6.07, 29.31], [2.15, 3.27, 28.54], [0.38, 8.95, 28.45], [-2.5, 8.92, 27.92], [2.26, 7.44, 27.4], [-3.03, 5.16, 40.37], [-0.05, 15.4, 40.37], [-0.57, 5.46, 40.78], [1.28, 4.04, 40.78], [-3.43, 7.51, 39.48], [-0.59, 3.37, 38.99], [0.35, 0.62, 38.24], [-1.53, 6.13, 38.24], [1.3, 14.42, 37.45], [0.36, 4.75, 37.03], [0.71, 2.43, 35.82], [-1.89, 4.31, 35.82], [-4.38, 8.21, 35.82], [-2.49, 6.83, 35.82], [0.36, 4.75, 34.59], [1.3, 14.42, 34.13], [-1.54, 6.14, 33.39], [0.36, 0.61, 33.38], [-0.59, 3.37, 32.65], [-3.42, 7.52, 32.21], [-3.08, 5.2, 31.01], [0.01, 15.36, 31.03], [-0.59, 5.49, 30.97], [1.31, 4.06, 30.98], [-3.41, 7.57, 29.8], [-0.62, 3.39, 29.45], [0.34, 0.59, 28.5], [-1.46, 6.21, 28.5], [1.5, 14.33, 28.08], [0.1, 4.53, 27.3]], "relaxed_positions_A": [[1.81, 6.65, 7.26], [-1.33, 10.69, 7.22], [-2.9, 8.49, 8.21], [-2.56, 12.51, 7.94], [0.25, 14.78, 8.39], [-0.09, 10.62, 8.48], [-0.2, 4.53, 8.35], [0.29, 8.75, 8.45], [-1.11, 10.74, 9.97], [1.73, 2.71, 9.33], [1.28, 6.54, 10.03], [4.04, 6.8, 9.59], [-0.1, 12.59, 11.28], [0.16, 8.4, 11.23], [-2.87, 10.69, 11.08], [2.92, 6.5, 11.08], [-3.03, 8.72, 11.05], [3.03, 4.66, 11.16], [1.46, 6.78, 12.53], [4.22, 6.78, 12.53], [-1.38, 10.92, 12.61], [1.38, 2.64, 12.61], [-2.84, 8.36, 13.99], [2.84, 4.21, 13.99], [0.0, 14.78, 13.99], [0.0, 10.65, 13.99], [0.0, 4.54, 13.99], [0.0, 8.82, 13.99], [-1.38, 10.92, 15.37], [1.38, 2.64, 15.37], [1.46, 6.78, 15.46], [4.22, 6.78, 15.46], [0.0, 12.5, 16.83], [0.0, 8.36, 16.83], [-2.84, 10.63, 16.83], [2.84, 6.51, 16.83], [-2.84, 8.68, 16.83], [2.84, 4.67, 16.83], [1.46, 6.78, 18.21], [4.22, 6.78, 18.21], [-1.38, 10.92, 18.3], [1.38, 2.64, 18.3], [-2.84, 8.36, 19.68], [2.84, 4.21, 19.68], [0.0, 14.78, 19.68], [0.0, 10.65, 19.68], [0.0, 4.54, 19.68], [0.0, 8.82, 19.68], [-1.38, 10.92, 21.06], [1.38, 2.64, 21.06], [1.51, 6.77, 21.08], [4.24, 6.76, 21.14], [-0.15, 12.57, 22.33], [0.05, 8.38, 22.51], [-2.87, 10.68, 22.58], [2.77, 6.46, 22.57], [-2.93, 8.67, 22.67], [2.9, 4.65, 22.4], [1.32, 6.62, 23.8], [4.19, 6.76, 23.89], [-1.22, 10.87, 23.82], [1.55, 2.68, 24.14], [-3.1, 8.26, 25.12], [2.8, 4.9, 26.16], [-0.12, 14.65, 25.34], [0.06, 2.26, 25.14], [-0.1, 4.4, 25.62], [0.23, 8.82, 25.02], [-4.08, 10.0, 27.24], [-0.1, 15.52, 27.21], [-3.87, 6.65, 7.26], [-1.33, 2.4, 7.22], [2.78, 8.49, 8.21], [-2.56, 4.22, 7.94], [0.25, 6.49, 8.39], [-0.09, 2.33, 8.48], [-0.2, 12.82, 8.35], [0.29, 0.46, 8.45], [-1.11, 2.46, 9.97], [1.73, 11.0, 9.33], [-4.41, 6.54, 10.03], [-1.64, 6.8, 9.59], [-0.1, 4.3, 11.28], [-5.52, 8.4, 11.23], [2.81, 10.69, 11.08], [-2.76, 6.5, 11.08], [2.65, 8.72, 11.05], [-2.65, 4.66, 11.16], [-4.22, 6.78, 12.53], [-1.46, 6.78, 12.53], [-1.38, 2.64, 12.61], [1.38, 10.92, 12.61], [2.84, 8.36, 13.99], [-2.84, 4.21, 13.99], [0.0, 6.49, 13.99], [0.0, 2.36, 13.99], [0.0, 12.82, 13.99], [0.0, 0.53, 13.99], [-1.38, 2.64, 15.37], [1.38, 10.92, 15.37], [-4.22, 6.78, 15.46], [-1.46, 6.78, 15.46], [0.0, 4.21, 16.83], [0.0, 0.07, 16.83], [2.84, 10.63, 16.83], [-2.84, 6.51, 16.83], [2.84, 8.68, 16.83], [-2.84, 4.67, 16.83], [-4.22, 6.78, 18.21], [-1.46, 6.78, 18.21], [-1.38, 2.64, 18.3], [1.38, 10.92, 18.3], [2.84, 8.36, 19.68], [-2.84, 4.21, 19.68], [0.0, 6.49, 19.68], [0.0, 2.36, 19.68], [0.0, 12.82, 19.68], [0.0, 0.53, 19.68], [-1.38, 2.64, 21.06], [1.38, 10.92, 21.06], [-4.16, 6.74, 21.11], [-1.42, 6.79, 21.21], [-0.03, 4.31, 22.45], [5.58, 8.35, 22.48], [2.85, 10.71, 22.51], [-2.85, 6.45, 22.52], [2.79, 8.72, 22.51], [-2.71, 4.66, 22.39], [-4.3, 6.54, 23.88], [-1.5, 6.71, 24.1], [-1.15, 2.53, 23.81], [1.51, 11.02, 24.05], [2.86, 8.8, 25.22], [-2.81, 4.57, 25.78], [0.03, 6.78, 25.48], [0.06, 10.69, 25.11], [-0.11, 12.6, 25.66], [0.17, 0.41, 25.03], [0.86, 10.57, 27.1], [-0.92, 7.81, 27.16], [0.78, 10.7, 40.4], [-1.92, 12.66, 40.41], [3.24, 11.01, 40.82], [-0.59, 1.3, 40.82], [0.38, 13.06, 39.52], [3.22, 8.92, 39.02], [4.16, 6.16, 38.28], [2.27, 11.68, 38.27], [-0.57, 11.68, 37.48], [4.17, 10.3, 37.07], [4.52, 7.98, 35.85], [1.92, 9.86, 35.86], [-0.57, 13.76, 35.85], [1.32, 12.37, 35.85], [4.17, 10.3, 34.62], [-0.57, 11.68, 34.17], [2.27, 11.68, 33.42], [4.17, 6.16, 33.42], [3.2, 8.92, 32.67], [0.38, 13.06, 32.22], [0.72, 10.74, 31.01], [-1.88, 12.63, 31.02], [3.19, 11.02, 31.01], [-0.56, 1.3, 30.99], [0.37, 13.05, 29.79], [3.22, 8.92, 29.36], [4.25, 6.27, 28.57], [2.18, 11.63, 28.54], [-0.62, 11.9, 27.79], [4.15, 10.45, 27.36], [-1.12, 7.94, 40.4], [-3.81, 9.89, 40.41], [1.34, 8.25, 40.82], [3.2, 6.83, 40.82], [-1.52, 10.3, 39.52], [1.32, 6.16, 39.02], [2.27, 3.4, 38.28], [0.38, 8.91, 38.27], [-2.47, 8.92, 37.48], [2.27, 7.54, 37.07], [2.62, 5.22, 35.85], [0.02, 7.1, 35.86], [-2.47, 10.99, 35.85], [-0.57, 9.61, 35.85], [2.27, 7.54, 34.62], [-2.47, 8.92, 34.17], [0.38, 8.92, 33.42], [2.27, 3.39, 33.42], [1.32, 6.17, 32.68], [-1.52, 10.3, 32.2], [-1.15, 8.0, 31.0], [-3.77, 9.87, 31.01], [1.31, 8.24, 30.95], [3.23, 6.82, 31.0], [-1.5, 10.36, 29.69], [1.35, 6.09, 29.4], [2.19, 3.31, 28.52], [0.42, 8.98, 28.45], [-2.46, 8.95, 27.92], [2.24, 7.41, 27.42], [-3.01, 5.18, 40.4], [-0.02, 15.42, 40.41], [-0.55, 5.48, 40.82], [1.3, 4.07, 40.82], [-3.41, 7.54, 39.52], [-0.57, 3.4, 39.02], [0.37, 0.64, 38.28], [-1.51, 6.15, 38.27], [1.32, 14.44, 37.48], [0.38, 4.78, 37.07], [0.73, 2.45, 35.85], [-1.87, 4.33, 35.86], [-4.36, 8.23, 35.85], [-2.47, 6.85, 35.85], [0.38, 4.78, 34.62], [1.32, 14.44, 34.17], [-1.52, 6.16, 33.42], [0.38, 0.63, 33.42], [-0.57, 3.39, 32.7], [-3.4, 7.54, 32.21], [-3.06, 5.22, 31.03], [0.04, 15.39, 31.02], [-0.59, 5.5, 31.0], [1.34, 4.06, 31.01], [-3.37, 7.58, 29.79], [-0.6, 3.41, 29.46], [0.35, 0.62, 28.5], [-1.44, 6.23, 28.48], [1.5, 14.4, 28.05], [0.14, 4.55, 27.31]], "largest_force_eV_per_A": 0.061}, "notes_on_the_results": {"warnings": ["Pb₂ZrTiO₆'s bare levels, and so the dipole, are those of its partly filled plane, and may be far from a real surface's. So may the line-up, where the crystals hardly bond.", "The joined cell has rearranged, moving an atom of O in Pb₂ZrTiO₆ by 1.5 Å, and another search could end elsewhere.", "The crystals have begun to react or mix, and the values include that. These atoms have lost at least half of their shortest bonds to their own crystal, and are bonded to the other: 1 O of Pb₂ZrTiO₆ (from Ti to Nb).", "Alone, the slab of Pb₂ZrTiO₆ has rearranged, moving an atom of O by 3.0 Å. Its bare levels are that slab's, and the work is measured against it.", "The comparison with measurements had no search of the whole zone, and took every spin–orbit shift from r²SCAN, so it doesn't test how the edges of Pb₂ZrTiO₆ are found here."], "why_null": "Values of bare_ionisation_energy_eV, bare_electron_affinity_eV, interface_dipole_eV and other_endings that aren't known to be sound are left out."}, "run_times": ["structure search with the learned potential PET-MAD and D3 (230 atoms): 1,091 s on 16 vCPUs (AMD EPYC).", "r²SCAN+rVV10 potentials and edges of a bulk crystal in our DFT code (10 atoms): 7 s on 16 vCPUs (AMD EPYC).", "HSE06 band edges of a bulk crystal in our DFT code (10 atoms): 39 s on 16 vCPUs (Intel Xeon).", "r²SCAN+rVV10 relaxation of a slab in our DFT code, 7 runs (90 to 230 atoms): 76 to 2,805 s each on 16 vCPUs (Intel Xeon).", "r²SCAN+rVV10 single point of a slab in our DFT code, 3 runs (230 atoms): 482 to 664 s each on 60 vCPUs (Intel Xeon).", "r²SCAN+rVV10 single point of a slab in our DFT code, 4 runs (90 to 140 atoms): 82 to 574 s each on 16 vCPUs (Intel Xeon).", "HSE06 band edges of Pb₂ZrTiO₆, at listed points and over the zone, in our DFT code (10 atoms): 21 s on 16 vCPUs (AMD EPYC).", "HSE06 band edges of Pb₂ZrTiO₆ over the zone, without and with spin–orbit coupling, each started from r²SCAN, in our DFT code (10 atoms): 351 s on 16 vCPUs (Intel Xeon)."]}